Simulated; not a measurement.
{"material": "Pnnm RuSb₂(110) on F-43m ScNiBi(110)", "family": "junctions of semiconductors and insulators", "design": {"substrate": "ScNiBi", "film": "RuSb2", "fit": 1}, "method": "One abrupt interface between two stoichiometric slabs in vacuum, at 0 K, with the film strained to the substrate. Indices are on the axes of each space group's standard setting. Each crystal was relaxed beforehand in r²SCAN+rVV10 in VASP. The learned potential PET-MAD ranked its faces and endings, and with D3 chose the arrangement, and but for magnetic metals and some other magnets set the film's thinning and inner displacements and each slab's far face, which DFT holds as they are. r²SCAN+rVV10 in our DFT code (PAW, 480 eV, dipole correction) relaxed up to 6 Å on each side of the interface, and the same atoms of each slab alone, for up to three pairs of endings. The values are those of the pair with the highest work of separation less the cost of its two cuts, which is the potential's less what the bare slabs gain in DFT. Band edges are those of the unstrained bulk crystals in HSE06, plus any spin–orbit shift from r²SCAN in VASP, lined up by the atoms' potentials in each slab's middle, and followed to the interface along any field there.", "check_against_measurements": {"summary": "The valence offsets were compared with published measurements on 103 pairs, whatever face was measured, and the conduction offsets on 40, many of them derived from measured gaps. They were 0.91 and 0.93 eV off (root mean square). Half of the valence offsets were within 0.38 eV, but 19 missed by over 1 eV, and the worst by 3.9 eV. Sorted afterwards, those with a face that is said to be made neutral by a partly filled plane, or with a warning of a field, did no better than predicting no change, and those with a gap of over 6 eV were about 1.2 eV off. The work and the dipole are unchecked. About a fifth of the library was added after this comparison: most of its magnets, ordered alloys and semimetals, every crystal of over 24 atoms, and those with Pr, Nd or a noble gas.", "properties": {"valence offset": {"bar": "missed, with a mean error in a change of 0.92 eV, against a bar of 0.35 and 1.76 for predicting no change", "least_change_taken_as_resolved": "0.95 eV"}, "conduction offset": {"bar": "missed, with a mean error in a change of 0.70 eV, against a bar of 0.35 and 1.42 for predicting no change", "least_change_taken_as_resolved": "0.95 eV"}}}, "known_limit": "Our DFT code often warns that a k-mesh, which is shifted off Γ, lacks the crystal's symmetry. For 107 bulk crystals with that warning, the HSE06 gaps were within 0.1 eV of VASP's. Its effect on the slabs is untested.", "warnings": ["Spin–orbit coupling may close or invert ScNiBi's gap, which these edges don't allow for, so they may be out by a few tenths of an eV.", "Nothing tests how far the two crystals would react in time, or whether this interface could be grown. Other faces, endings or oxygen contents can give very different values."], "caution": "Some of these results are doubtful; see the notes after them.", "substrate": {"formula": "ScNiBi", "space_group": "F-43m", "lattice_lengths_A": [6.195, 6.195, 6.195], "face": "(110)", "cells_in_the_ending": 1, "outer_planes_before_relaxing": "ScNiBi, ScNiBi at 2.2 Å", "on_the_relaxed_bare_face": "each element's outermost atom lies at a depth of 0.0 Å for Bi, 0.4 Å for Sc and 0.4 Å for Ni", "hse06_gap_eV": 0.2, "r2scan_rvv10_gap_without_spin_orbit_coupling_eV": 0.26, "spin_orbit_coupling_included": true, "bare_ionisation_energy_eV": 3.84, "bare_electron_affinity_eV": 3.63}, "film": {"formula": "RuSb2", "space_group": "Pnnm", "lattice_lengths_A": [5.96, 6.696, 3.201], "face": "(110)", "cells_in_the_ending": 1, "outer_planes_before_relaxing": "Sb, Sb at 1.3 Å, Ru₂ at 2.0 Å, Sb at 2.8 Å", "on_the_relaxed_bare_face": "each element's outermost atom lies at a depth of 0.0 Å for Sb and 1.6 Å for Ru", "note": "The lattice lengths are the unstrained crystal's, and the bare levels the strained film's.", "hse06_gap_eV": 0.52, "r2scan_rvv10_gap_without_spin_orbit_coupling_eV": 0.17, "spin_orbit_coupling_included": true, "bare_ionisation_energy_eV": 4.9, "bare_electron_affinity_eV": 4.38}, "fit": "2 cells of RuSb₂(110) on 2 of ScNiBi(110), with [001] along [001], in 54.3 Å² and 126 atoms; the film is strained by −2.3% and −3.2% in the plane and +1.2% along its normal", "values": {"valence_offset_eV": -0.66, "conduction_offset_eV": -0.34, "work_of_separation_J_per_m2": 1.69, "shortest_distance_across_A": 2.4, "interface_dipole_eV": 0.41, "alignment": "a broken gap (type III), with the lower conduction edge in RuSb₂ and the higher valence edge in ScNiBi"}, "standard_errors": {"valence_offset_eV": 0.2, "conduction_offset_eV": 0.2, "interface_dipole_eV": 0.2}, "definitions": {"valence_offset_eV": "The film's valence edge less the substrate's.", "conduction_offset_eV": "The film's conduction edge less the substrate's.", "work_of_separation_J_per_m2": "The energy to part the interface into two relaxed slabs, with the film still strained.", "shortest_distance_across_A": "The shortest distance between an atom of the substrate and one of the film.", "interface_dipole_eV": "How far joining raises the film's levels against the substrate's, from where a common vacuum level puts them.", "standard_errors": "Rough allowances for tied endings, a field in a slab, charge in r²SCAN's bands or a semimetal's gap on the k-mesh. They aren't statistical, and leave out the method's own error."}, "search": ["the learned potential PET-MAD, with D3's dispersion, relaxed 32 placings, and has a work of separation of 1.66 J/m² for this one", "ScNiBi ends, before relaxing and in one cell of its face, in ScNiBi, ScNiBi at 2.2 Å", "RuSb₂ ends, before relaxing and in one cell of its face, in Sb, Sb at 1.3 Å, Ru₂ at 2.0 Å, Sb at 2.8 Å"], "other_endings": [], "bonding": "shortest distance across 2.40 Å (Sb–Ni, the film's atom first); contacts within 1.17 times their covalent radii and 0.7 Å of both atoms' shortest: Sb–Ni 5.5 per nm² at 2.40–2.76 Å, Sb–Sc 7.4 per nm² at 2.94–3.29 Å, Sb–Bi 1.8 per nm² at 2.95 Å, Ru–Sc 3.7 per nm² at 3.52–3.57 Å", "structure": {"cell_A": [[0.0, 6.195, 0.0], [-8.761, 0.0, 0.0], [0.0, 0.0, 60.48]], "symbols": "Sc Ni Bi Sc Ni Bi Sc Ni Bi Sc Ni Bi Sc Ni Bi Sc Ni Bi Sc Ni Bi Sc Ni Bi Sc Ni Bi Sc Ni Bi Sc Ni Bi Sc Ni Bi Sc Ni Bi Sc Ni Bi Sc Ni Bi Sc Ni Bi Sc Ni Bi Sc Ni Bi Sc Ni Bi Sc Ni Bi Sc Ni Bi Sc Ni Bi Sb Sb Ru Ru Sb Sb Sb Sb Ru Ru Sb Sb Sb Sb Ru Ru Sb Sb Sb Sb Ru Ru Sb Sb Sb Sb Ru Ru Sb Sb Sb Sb Ru Ru Sb Sb Sb Sb Ru Ru Sb Sb Sb Sb Ru Ru Sb Sb Sb Sb Ru Ru Sb Sb Sb Sb Ru Ru Sb Sb", "substrate_atoms": 66, "positions_from_the_learned_potential_A": [[-4.38, 0.11, 7.85], [-2.19, 1.65, 7.92], [-8.76, 3.16, 7.55], [-2.19, 3.09, 9.87], [-4.38, 4.64, 9.91], [-2.19, 6.18, 9.95], [-4.38, 0.0, 12.12], [-2.19, 1.55, 12.12], [-4.38, 3.1, 12.1], [-2.19, 3.1, 14.29], [-4.38, 4.65, 14.29], [-2.19, 0.0, 14.29], [-0.0, 0.0, 16.48], [-2.19, 1.55, 16.48], [-4.38, 3.1, 16.48], [-2.19, 3.1, 18.67], [-0.0, 4.65, 18.67], [-2.19, 0.0, 18.67], [-4.38, 0.0, 20.86], [-2.19, 1.55, 20.86], [-0.0, 3.1, 20.86], [-2.19, 3.1, 23.05], [-4.38, 4.65, 23.05], [-2.19, 0.0, 23.05], [-4.4, 6.19, 25.26], [-2.2, 1.54, 25.21], [-4.39, 3.1, 25.21], [-2.24, 3.1, 27.34], [-4.41, 4.63, 27.45], [-2.22, 6.15, 27.4], [-4.33, 6.08, 29.96], [-2.22, 1.57, 29.36], [-4.45, 3.04, 29.65], [-0.0, 0.11, 7.85], [-6.57, 1.65, 7.92], [-4.38, 3.16, 7.55], [-6.57, 3.09, 9.87], [-8.76, 4.64, 9.91], [-6.57, 6.18, 9.95], [-8.76, 0.0, 12.12], [-6.57, 1.55, 12.12], [-8.76, 3.1, 12.1], [-6.57, 3.1, 14.29], [0.0, 4.65, 14.29], [-6.57, 0.0, 14.29], [-4.38, 0.0, 16.48], [-6.57, 1.55, 16.48], [0.0, 3.1, 16.48], [-6.57, 3.1, 18.67], [-4.38, 4.65, 18.67], [-6.57, 0.0, 18.67], [0.0, 0.0, 20.86], [-6.57, 1.55, 20.86], [-4.38, 3.1, 20.86], [-6.57, 3.1, 23.05], [0.0, 4.65, 23.05], [-6.57, 0.0, 23.05], [-8.74, 0.01, 25.25], [-6.56, 1.54, 25.25], [-8.76, 3.1, 25.22], [-6.52, 3.11, 27.37], [-8.72, 4.68, 27.34], [-6.55, 0.03, 27.55], [-0.08, 6.1, 29.74], [-6.57, 1.4, 29.95], [-8.69, 2.98, 29.36], [-0.85, 4.24, 52.93], [-4.88, 5.79, 52.04], [-6.84, 4.24, 51.22], [-2.38, 5.78, 51.29], [-8.72, 5.79, 50.33], [-2.97, 4.24, 49.21], [-5.78, 4.24, 48.82], [-0.05, 5.79, 47.54], [-1.98, 4.23, 46.72], [-6.36, 5.78, 46.72], [-3.91, 5.78, 45.9], [-6.9, 4.25, 44.64], [-0.94, 4.22, 44.29], [-3.92, 5.79, 43.03], [-5.85, 4.23, 42.22], [-1.47, 5.78, 42.22], [-7.79, 5.78, 41.4], [-2.01, 4.25, 40.14], [-4.81, 4.22, 39.79], [-7.79, 5.79, 38.53], [-0.96, 4.23, 37.71], [-5.35, 5.78, 37.71], [-2.9, 5.78, 36.89], [-5.92, 4.24, 35.57], [-8.72, 4.26, 35.24], [-2.97, 5.69, 34.13], [-4.91, 4.23, 33.12], [-0.53, 5.81, 33.15], [-6.8, 5.83, 32.01], [-1.69, 4.23, 31.4], [-0.85, 1.14, 52.93], [-4.88, 2.69, 52.04], [-6.84, 1.14, 51.22], [-2.38, 2.69, 51.29], [-8.72, 2.69, 50.33], [-2.97, 1.14, 49.21], [-5.78, 1.14, 48.82], [-0.05, 2.69, 47.54], [-1.98, 1.14, 46.72], [-6.36, 2.68, 46.72], [-3.91, 2.68, 45.9], [-6.9, 1.15, 44.64], [-0.94, 1.12, 44.29], [-3.92, 2.69, 43.03], [-5.85, 1.14, 42.22], [-1.47, 2.68, 42.22], [-7.79, 2.68, 41.4], [-2.01, 1.15, 40.14], [-4.81, 1.12, 39.79], [-7.79, 2.69, 38.53], [-0.96, 1.14, 37.71], [-5.35, 2.68, 37.71], [-2.9, 2.68, 36.89], [-5.89, 1.13, 35.58], [-8.7, 1.13, 35.26], [-3.04, 2.74, 34.15], [-4.72, 1.09, 33.14], [-0.61, 2.68, 33.26], [-6.86, 2.61, 32.34], [-2.19, 1.13, 31.74]], "relaxed_positions_A": [[-4.38, 0.11, 7.85], [-2.19, 1.65, 7.92], [-8.76, 3.16, 7.55], [-2.19, 3.09, 9.87], [-4.38, 4.64, 9.91], [-2.19, 6.18, 9.95], [-4.38, 0.0, 12.12], [-2.19, 1.55, 12.12], [-4.38, 3.1, 12.1], [-2.19, 3.1, 14.29], [-4.38, 4.65, 14.29], [-2.19, 0.0, 14.29], [0.0, 0.0, 16.48], [-2.19, 1.55, 16.48], [-4.38, 3.1, 16.48], [-2.19, 3.1, 18.67], [0.0, 4.65, 18.67], [-2.19, 0.0, 18.67], [-4.38, 0.0, 20.86], [-2.19, 1.55, 20.86], [0.0, 3.1, 20.86], [-2.19, 3.1, 23.05], [-4.38, 4.65, 23.05], [-2.19, 0.0, 23.05], [-4.4, 6.19, 25.26], [-2.2, 1.55, 25.21], [-4.38, 3.1, 25.22], [-2.24, 3.12, 27.36], [-4.4, 4.64, 27.48], [-2.21, 6.17, 27.4], [-4.31, 6.16, 29.92], [-2.22, 1.59, 29.39], [-4.45, 3.09, 29.72], [-0.0, 0.11, 7.85], [-6.57, 1.65, 7.92], [-4.38, 3.16, 7.55], [-6.57, 3.09, 9.87], [-8.76, 4.64, 9.91], [-6.57, 6.18, 9.95], [-8.76, 0.0, 12.12], [-6.57, 1.55, 12.12], [-8.76, 3.1, 12.1], [-6.57, 3.1, 14.29], [0.0, 4.65, 14.29], [-6.57, 0.0, 14.29], [-4.38, 0.0, 16.48], [-6.57, 1.55, 16.48], [0.0, 3.1, 16.48], [-6.57, 3.1, 18.67], [-4.38, 4.65, 18.67], [-6.57, 0.0, 18.67], [0.0, 0.0, 20.86], [-6.57, 1.55, 20.86], [-4.38, 3.1, 20.86], [-6.57, 3.1, 23.05], [0.0, 4.65, 23.05], [-6.57, 0.0, 23.05], [-8.75, 0.01, 25.25], [-6.56, 1.54, 25.26], [-8.75, 3.1, 25.22], [-6.5, 3.12, 27.38], [-8.72, 4.67, 27.38], [-6.55, 0.03, 27.53], [-0.08, 6.08, 29.73], [-6.6, 1.42, 29.94], [-8.68, 2.94, 29.33], [-0.88, 4.21, 52.98], [-4.91, 5.76, 52.09], [-6.88, 4.21, 51.27], [-2.42, 5.75, 51.34], [-8.75, 5.76, 50.38], [-3.0, 4.21, 49.26], [-5.81, 4.21, 48.87], [-0.08, 5.76, 47.59], [-2.02, 4.2, 46.77], [-6.4, 5.75, 46.77], [-3.95, 5.75, 45.95], [-6.93, 4.22, 44.69], [-0.97, 4.19, 44.34], [-3.96, 5.76, 43.08], [-5.89, 4.2, 42.27], [-1.51, 5.75, 42.27], [-7.82, 5.75, 41.45], [-2.04, 4.22, 40.19], [-4.84, 4.19, 39.84], [-7.83, 5.76, 38.58], [-1.0, 4.2, 37.76], [-5.38, 5.75, 37.76], [-2.93, 5.75, 36.94], [-5.96, 4.21, 35.63], [-8.76, 4.23, 35.28], [-3.01, 5.67, 34.15], [-4.99, 4.19, 33.17], [-0.55, 5.78, 33.2], [-6.8, 5.83, 32.03], [-1.62, 4.21, 31.38], [-0.88, 1.11, 52.98], [-4.91, 2.66, 52.09], [-6.88, 1.11, 51.27], [-2.42, 2.66, 51.34], [-8.75, 2.66, 50.38], [-3.0, 1.11, 49.26], [-5.81, 1.11, 48.87], [-0.08, 2.66, 47.59], [-2.02, 1.1, 46.77], [-6.4, 2.65, 46.77], [-3.95, 2.65, 45.95], [-6.93, 1.12, 44.69], [-0.97, 1.09, 44.34], [-3.96, 2.66, 43.08], [-5.89, 1.1, 42.27], [-1.51, 2.65, 42.27], [-7.82, 2.65, 41.45], [-2.04, 1.12, 40.19], [-4.84, 1.09, 39.84], [-7.83, 2.66, 38.58], [-1.0, 1.1, 37.76], [-5.38, 2.65, 37.76], [-2.93, 2.65, 36.94], [-5.94, 1.1, 35.65], [-8.76, 1.1, 35.3], [-3.08, 2.7, 34.17], [-4.83, 1.06, 33.28], [-0.65, 2.68, 33.28], [-6.91, 2.55, 32.36], [-2.17, 1.08, 31.74]], "largest_force_eV_per_A": 0.049}, "notes_on_the_results": {"warnings": ["Alone, the slab of RuSb₂ has states deep in its gap, as a face that isn't fully reconstructed does. Its bare levels, the dipole and the work may therefore be far from a real surface's, and so may the line-up where the crystals hardly bond.", "In r²SCAN's narrower gaps the two crystals' bands overlap, so charge that passes between them may make the offsets too small.", "The joined cell has rearranged, moving an atom of Sb in RuSb₂ by 1.3 Å, and another search could end elsewhere.", "Alone, the slab of RuSb₂ has rearranged, moving an atom of Sb by 1.2 Å, much as in the joined cell. Its bare levels are that slab's, and the work is measured against it."]}, "run_times": ["structure search with the learned potential PET-MAD and D3 (126 atoms): 212 s on 16 vCPUs (AMD EPYC).", "r²SCAN+rVV10 potentials and edges of a bulk crystal in our DFT code, 2 runs (3 to 6 atoms): 5 to 10 s each on 16 vCPUs (AMD EPYC).", "HSE06 band edges of a bulk crystal in our DFT code, 2 runs (3 to 6 atoms): 7 to 38 s each on 16 vCPUs (AMD EPYC, Intel Xeon).", "r²SCAN+rVV10 relaxation of a slab in our DFT code, 3 runs (60 to 126 atoms): 108 to 1,183 s each on 16 vCPUs (AMD EPYC, Intel Xeon).", "r²SCAN+rVV10 single point of a slab in our DFT code, 3 runs (60 to 126 atoms): 44 to 376 s each on 16 vCPUs (AMD EPYC)."]}